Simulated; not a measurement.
{"series": "Adsorption of the compounds M(NMe2)4 on hydroxylated wurtzite ZnO(10-10), with 3.0 terminal OH, 3.0 bridging OH and 3.0 H₂O per nm²", "what_changes": "the central atom M", "about": "These values are gathered from the members' own records, and the series may have further members that aren't given here. A pair of members is compared in the methods that have both. The methods disagree on it if two put it in opposite orders, each by more than any stated margin, and it's otherwise too close to tell if one is within that margin. Signs are counted likewise. A percentage is null where the mean size is within the margin. Agreement between methods doesn't show that they're right.", "quantities": [{"quantity": "adsorption energy, in eV", "methods_and_checks": ["Plane-wave PAW DFT, with one adsorbate in a periodic slab's cell. A learned potential proposed the poses, r²SCAN+rVV10 relaxed the best, and the other functionals took its lowest structure, which they relaxed again on metals and left as it was elsewhere, so another form may be lower in them. Each value is for the lowest structure found in which the adsorbate stays whole, counted from the clean slab and the free adsorbate, and is negative for binding. A member that reacted in every start, or in effect in its lowest structure, is missing. Reactions weren't searched for and no barrier was calculated, so a member with no remark on a lower product may be only metastable too. Members can also differ in their cell, as each one's coverage shows, and unlike surfaces in their slab's thickness and in how fully they're ended."], "members": [{"member": "Zr(NMe2)4", "note": "0.7 per nm²; Zr bonded to the surface's O at 2.30 Å, hydrogen-bonded, with 1 O–H bond of the slab opened; the search also met a lower product of a reaction, at -2.33 eV in r²SCAN+rVV10; its class is unchecked against measurements; its own record has a doubt", "r²SCAN+rVV10": -1.49, "rev-vdW-DF2": -1.12, "RPBE-D3": -1.39, "HSE06-D3": -1.35}, {"member": "Sn(NMe2)4", "note": "0.7 per nm²; Sn bonded to the surface's O at 2.18 Å, hydrogen-bonded; the search also met a lower product of a reaction, at -1.64 eV in r²SCAN+rVV10; its class is unchecked against measurements", "r²SCAN+rVV10": -1.44, "rev-vdW-DF2": -1.03, "RPBE-D3": -1.16, "HSE06-D3": -1.23, "ωB97M-V": -1.24}, {"member": "Hf(NMe2)4", "note": "0.7 per nm²; Hf bonded to the surface's O at 2.19 Å, hydrogen-bonded; the search also met a lower product of a reaction, at -2.48 eV in r²SCAN+rVV10; its class is unchecked against measurements", "r²SCAN+rVV10": -1.64, "rev-vdW-DF2": -1.19, "RPBE-D3": -1.39, "HSE06-D3": -1.5, "ωB97M-V": -1.6}], "agreement": {"margin": 0.05, "all methods": {"on_each_member's_sign": {"agree": 3, "disagree": 0}, "on_each_pair's_order": {"agree": 1, "disagree": 0, "too_close_to_tell": 2}}, "rev-vdW-DF2 against r²SCAN+rVV10": {"on_each_member's_sign": {"agree": 3, "disagree": 0}, "on_each_pair's_order": {"agree": 2, "disagree": 0, "too_close_to_tell": 1}, "mean_difference": 0.41, "mean_absolute_difference_as_percent_of_the_mean_size": 26.9, "mean_absolute_difference_in_changes_between_members_as_percent_of_their_mean_size": 40.0}, "RPBE-D3 against r²SCAN+rVV10": {"on_each_member's_sign": {"agree": 3, "disagree": 0}, "on_each_pair's_order": {"agree": 1, "disagree": 0, "too_close_to_tell": 2}, "mean_difference": 0.21, "mean_absolute_difference_as_percent_of_the_mean_size": 13.8, "mean_absolute_difference_in_changes_between_members_as_percent_of_their_mean_size": 90.0}, "HSE06-D3 against r²SCAN+rVV10": {"on_each_member's_sign": {"agree": 3, "disagree": 0}, "on_each_pair's_order": {"agree": 2, "disagree": 0, "too_close_to_tell": 1}, "mean_difference": 0.163, "mean_absolute_difference_as_percent_of_the_mean_size": 10.7, "mean_absolute_difference_in_changes_between_members_as_percent_of_their_mean_size": 35.0}, "ωB97M-V against r²SCAN+rVV10": {"on_each_member's_sign": {"agree": 2, "disagree": 0}, "on_each_pair's_order": {"agree": 1, "disagree": 0}, "mean_difference": 0.12, "mean_absolute_difference_as_percent_of_the_mean_size": 7.8, "mean_absolute_difference_in_changes_between_members_as_percent_of_their_mean_size": 80.0}}}]}